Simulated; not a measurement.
{"material": "Fm-3m Co₂FeAl(110) on Pnma P₂O₅(100)", "family": "metals on semiconductors and insulators", "design": {"substrate": "P2O5", "film": "Co2FeAl", "fit": 1}, "method": "One abrupt interface between two stoichiometric slabs in vacuum, at 0 K, with the film strained to the substrate. Indices are on the axes of each space group's standard setting. Each crystal was relaxed beforehand in r²SCAN+rVV10 in VASP. The learned potential PET-MAD ranked its faces and endings, and with D3 chose the arrangement, and but for magnetic metals and some other magnets set the film's thinning and inner displacements and each slab's far face, which DFT holds as they are. r²SCAN+rVV10 in our DFT code (PAW, 480 eV, dipole correction) relaxed up to 6 Å on each side of the interface, and the same atoms of each slab alone, for up to three pairs of endings. The values are those of the pair with the highest work of separation less the cost of its two cuts, which is the potential's less what the bare slabs gain in DFT. Band edges are those of the unstrained bulk crystals in HSE06, plus any spin–orbit shift from r²SCAN in VASP, lined up by the atoms' potentials in each slab's middle, and followed to the interface along any field there.", "check_against_measurements": {"summary": "The barriers were compared with published measurements on 249 pairs, whatever face was measured and with a pair's two barriers related by its measured gap, and were 0.45 eV off for electrons and 0.53 for holes (root mean square), with the largest misses on wide gaps. Their differences between two substrates under one metal beat predicting none, though for electrons only narrowly without the gaps of over 5 eV, but those between two metals on one substrate didn't: they were 0.44 eV off against 0.38, though 70% of those measured at 0.2 eV or more had the right sign. The works were compared with those of 62 pairs, mostly from liquid drops on ceramics or glass and then raised by 28% (the median by which the solid metals' calculated surface energies exceed their liquids' measured surface tensions), and were 0.76 J/m² too high on average, most of all on nitrides, SiC and diamond, and their differences were worse than predicting none (1.04 against 0.54 J/m²). The dipole is unchecked. Where two metals' barriers were calculated to differ by 0.65 eV or more, the measured difference was typically a third of that, so a ranking of metals is the calculation's, and may not hold in real contacts. The 25 electron barriers that were calculated at 0.6 eV or less, with 1.5 eV or more for holes, were 0.5 eV too low on average. About a fifth of the library was added after this comparison: most of its magnets, ordered alloys and semimetals, every crystal of over 24 atoms, and those with Pr, Nd or a noble gas. Eleven electron barriers with those metals, seven of them Cr's, were then 0.77 eV off, or 0.43 without Cr on BN, which was 2.2 eV too low. Three more were stopped unfinished.", "properties": {"electron barrier": {"bar": "missed, with an error in a change of substrate of 0.63 eV, against a bar of 0.40 and 1.31 for predicting no change", "least_change_taken_as_resolved": "0.65 eV"}, "hole barrier": {"bar": "missed, with an error in a change of substrate of 0.80 eV, against a bar of 0.40 and 1.71 for predicting no change", "least_change_taken_as_resolved": "0.8 eV"}}, "failed": {"a barrier's change between two metals on one substrate": "an error of 0.44 eV, against a bar of 0.40 and 0.38 for predicting no change", "work of separation": "an error in a change of 1.04 J/m², against a bar of 0.45 and 0.54 for predicting no change"}}, "known_limit": "Against measurements of liquid metals on crystals with a gap, this method's works of separation did worse than predicting no change. They are those of ideal, clean faces, and can be many times the measured ones, above all on diamond, SiC and nitrides.", "warnings": ["Only those faces of P₂O₅ that have small cells were tried, so it may have one of lower energy.", "Nothing tests how far the two crystals would react in time, or whether this interface could be grown. Other faces, endings or oxygen contents can give very different values."], "substrate": {"formula": "P2O5", "space_group": "Pnma", "lattice_lengths_A": [9.046, 4.888, 7.095], "face": "(100)", "cells_in_the_ending": 1, "outer_planes_before_relaxing": "O, P at 1.4 Å, O₃ at 1.7 Å, PO at 2.6 Å", "on_the_relaxed_bare_face": "each element's outermost atom lies at a depth of 0.0 Å for O and 1.3 Å for P", "hse06_gap_eV": 7.61, "r2scan_rvv10_gap_without_spin_orbit_coupling_eV": 6.35, "spin_orbit_coupling_included": false, "bare_ionisation_energy_eV": 10.94, "bare_electron_affinity_eV": 3.33}, "film": {"formula": "Co2FeAl", "space_group": "Fm-3m", "lattice_lengths_A": [5.644, 5.644, 5.644], "face": "(110)", "cells_in_the_ending": 1, "outer_planes_before_relaxing": "Co₂FeAl, Co₂FeAl at 2.0 Å", "on_the_relaxed_bare_face": "each element's outermost atom lies at a depth of 0.0 Å for Al, 0.0 Å for Co and 0.1 Å for Fe", "note": "The lattice lengths are the unstrained crystal's, and the bare levels the strained film's.", "bare_work_function_eV": 4.8}, "fit": "3 cells of Co₂FeAl(110) on 2 of P₂O₅(100), with [1-1-2] along [001], in 69.4 Å² and 184 atoms; the film is strained by +2.6% and +0.0% in the plane and −1.5% along its normal", "values": {"electron_barrier_eV": 0.85, "hole_barrier_eV": 6.76, "work_of_separation_J_per_m2": 0.24, "shortest_distance_across_A": 2.24, "interface_dipole_eV": 0.63}, "standard_errors": {}, "definitions": {"electron_barrier_eV": "The substrate's conduction edge less the Fermi level.", "hole_barrier_eV": "The Fermi level less the substrate's valence edge.", "work_of_separation_J_per_m2": "The energy to part the interface into two relaxed slabs, with the film still strained.", "shortest_distance_across_A": "The shortest distance between an atom of the substrate and one of the film.", "interface_dipole_eV": "How far joining raises the film's levels against the substrate's, from where a common vacuum level puts them."}, "search": ["the learned potential PET-MAD, with D3's dispersion, relaxed 32 placings, and has a work of separation of 0.61 J/m² for this one", "P₂O₅ ends, before relaxing and in one cell of its face, in O, P at 1.4 Å, O₃ at 1.7 Å, PO at 2.6 Å", "Co₂FeAl ends, before relaxing and in one cell of its face, in Co₂FeAl, Co₂FeAl at 2.0 Å", "the potential has no spin, and was given Ni in place of Co and Cr in place of Fe", "in the search, ferromagnetic Co₂FeAl kept its bulk's structure throughout"], "other_endings": [], "bonding": "shortest distance across 2.24 Å (Al–O, the film's atom first); contacts within 1.17 times their covalent radii and 0.7 Å of both atoms' shortest: Fe–O 1.4 per nm² at 2.29 Å", "structure": {"cell_A": [[0.0, 7.095, 0.0], [-9.775, 0.0, 0.0], [0.0, 0.0, 44.8]], "symbols": "O P O O O O P P O O O O P O O P O O O O P P O O O O P O O P O O O O P P O O O O P O O P O O O O P P O O O O P O O P O O O O P P O O O O P O O P O O O O P P O O O O P O O P O O O O P P O O O O P O O P O O O O P P O O O O P O Co Co Fe Al Co Co Fe Al Co Co Fe Al Co Co Fe Al Co Co Fe Al Co Co Fe Al Co Co Fe Al Co Co Fe Al Co Co Fe Al Co Co Fe Al Co Co Fe Al Co Co Fe Al Co Co Fe Al Co Co Fe Al Co Co Fe Al Co Co Fe Al Co Co Fe Al Co Co Fe Al", "substrate_atoms": 112, "positions_from_the_learned_potential_A": [[-1.24, 6.56, 6.99], [-1.22, 5.93, 8.29], [-9.77, 4.97, 8.57], [-2.44, 4.96, 8.58], [-1.22, 2.23, 8.69], [-1.22, 6.87, 9.57], [-3.66, 4.91, 9.57], [-1.22, 1.34, 9.83], [-3.67, 3.37, 9.93], [-3.67, 5.88, 10.65], [-4.88, 1.43, 10.82], [-2.45, 1.43, 10.82], [-3.67, 2.37, 11.14], [-1.22, 4.16, 11.49], [-3.67, 2.89, 12.49], [-1.22, 4.65, 12.86], [-0.01, 5.58, 13.2], [-2.44, 5.58, 13.2], [-1.22, 1.13, 13.29], [-1.22, 3.62, 14.03], [-3.67, 5.63, 14.18], [-1.22, 2.08, 14.37], [-3.67, 0.07, 14.52], [-3.67, 4.67, 15.26], [-4.88, 2.03, 15.35], [-2.45, 2.03, 15.35], [-3.67, 1.11, 15.69], [-1.22, 6.48, 16.02], [-3.67, 0.62, 17.06], [-1.22, 5.99, 17.39], [-0.01, 5.06, 17.73], [-2.44, 5.06, 17.73], [-1.22, 2.42, 17.81], [-1.22, 7.03, 18.56], [-3.67, 5.02, 18.71], [-1.22, 1.47, 18.89], [-3.67, 3.48, 19.04], [-3.67, 5.97, 19.79], [-4.88, 1.51, 19.87], [-2.45, 1.51, 19.87], [-3.67, 2.44, 20.2], [-1.23, 4.16, 20.53], [-3.67, 2.93, 21.59], [-1.22, 4.72, 21.86], [-0.01, 5.67, 22.19], [-2.43, 5.67, 22.21], [-1.22, 1.2, 22.42], [-1.22, 3.74, 23.12], [-3.66, 5.75, 23.17], [-1.22, 2.21, 23.44], [-3.66, 0.24, 23.42], [-3.67, 4.92, 24.36], [-4.88, 2.13, 24.5], [-2.43, 2.14, 24.48], [-3.65, 1.18, 24.67], [-3.63, 0.46, 25.94], [-6.12, 6.56, 6.99], [-6.11, 5.93, 8.29], [-4.88, 4.97, 8.57], [-7.32, 4.96, 8.58], [-6.11, 2.23, 8.69], [-6.11, 6.87, 9.57], [-8.55, 4.91, 9.57], [-6.11, 1.34, 9.83], [-8.56, 3.37, 9.93], [-8.56, 5.88, 10.65], [-9.77, 1.43, 10.82], [-7.34, 1.43, 10.82], [-8.55, 2.37, 11.14], [-6.11, 4.16, 11.49], [-8.55, 2.89, 12.49], [-6.11, 4.65, 12.86], [-4.89, 5.58, 13.2], [-7.32, 5.58, 13.2], [-6.11, 1.13, 13.29], [-6.11, 3.62, 14.03], [-8.55, 5.63, 14.18], [-6.11, 2.08, 14.37], [-8.55, 0.07, 14.52], [-8.55, 4.67, 15.26], [-9.77, 2.03, 15.35], [-7.34, 2.03, 15.35], [-8.55, 1.11, 15.69], [-6.11, 6.48, 16.02], [-8.55, 0.62, 17.06], [-6.11, 5.99, 17.39], [-4.89, 5.06, 17.73], [-7.32, 5.06, 17.73], [-6.11, 2.42, 17.81], [-6.11, 7.03, 18.56], [-8.55, 5.02, 18.71], [-6.11, 1.47, 18.89], [-8.55, 3.48, 19.04], [-8.55, 5.97, 19.79], [-9.77, 1.51, 19.87], [-7.34, 1.51, 19.87], [-8.55, 2.44, 20.2], [-6.11, 4.15, 20.55], [-8.55, 2.93, 21.59], [-6.11, 4.71, 21.88], [-4.9, 5.66, 22.21], [-7.31, 5.66, 22.22], [-6.11, 1.2, 22.43], [-6.11, 3.73, 23.14], [-8.56, 5.75, 23.16], [-6.1, 2.21, 23.46], [-8.55, 0.25, 23.4], [-8.58, 4.94, 24.36], [-9.77, 2.15, 24.47], [-7.31, 2.13, 24.51], [-8.55, 1.18, 24.65], [-8.56, 0.47, 25.93], [-4.39, 6.43, 37.81], [-6.02, 4.07, 37.81], [-6.84, 6.43, 37.81], [-8.46, 4.07, 37.81], [-7.65, 5.25, 35.84], [-6.02, 0.52, 35.84], [-6.84, 2.88, 35.84], [-5.21, 5.25, 35.84], [-4.39, 6.43, 33.88], [-6.02, 4.07, 33.88], [-6.84, 6.43, 33.88], [-8.46, 4.07, 33.88], [-7.65, 5.25, 31.91], [-6.02, 0.52, 31.91], [-6.84, 2.88, 31.91], [-5.21, 5.25, 31.91], [-4.39, 6.43, 29.94], [-6.02, 4.07, 29.94], [-6.84, 6.43, 29.94], [-8.46, 4.07, 29.94], [-7.65, 5.25, 27.98], [-6.02, 0.52, 27.98], [-6.84, 2.88, 27.98], [-5.21, 5.25, 27.98], [-7.65, 1.7, 37.81], [-9.28, 6.43, 37.81], [-0.32, 1.7, 37.81], [-1.95, 6.43, 37.81], [-1.13, 0.52, 35.84], [-9.28, 2.88, 35.84], [-0.32, 5.25, 35.84], [-8.46, 0.52, 35.84], [-7.65, 1.7, 33.88], [-9.28, 6.43, 33.88], [-0.32, 1.7, 33.88], [-1.95, 6.43, 33.88], [-1.13, 0.52, 31.91], [-9.28, 2.88, 31.91], [-0.32, 5.25, 31.91], [-8.46, 0.52, 31.91], [-7.65, 1.7, 29.94], [-9.28, 6.43, 29.94], [-0.32, 1.7, 29.94], [-1.95, 6.43, 29.94], [-1.13, 0.52, 27.98], [-9.28, 2.88, 27.98], [-0.32, 5.25, 27.98], [-8.46, 0.52, 27.98], [-1.13, 4.07, 37.81], [-2.76, 1.7, 37.81], [-3.58, 4.07, 37.81], [-5.21, 1.7, 37.81], [-4.39, 2.88, 35.84], [-2.76, 5.25, 35.84], [-3.58, 0.52, 35.84], [-1.95, 2.88, 35.84], [-1.13, 4.07, 33.88], [-2.76, 1.7, 33.88], [-3.58, 4.07, 33.88], [-5.21, 1.7, 33.88], [-4.39, 2.88, 31.91], [-2.76, 5.25, 31.91], [-3.58, 0.52, 31.91], [-1.95, 2.88, 31.91], [-1.13, 4.07, 29.94], [-2.76, 1.7, 29.94], [-3.58, 4.07, 29.94], [-5.21, 1.7, 29.94], [-4.39, 2.88, 27.98], [-2.76, 5.25, 27.98], [-3.58, 0.52, 27.98], [-1.95, 2.88, 27.98]], "relaxed_positions_A": [[-1.24, 6.56, 6.99], [-1.22, 5.93, 8.29], [-9.77, 4.97, 8.57], [-2.44, 4.96, 8.58], [-1.22, 2.23, 8.69], [-1.22, 6.87, 9.57], [-3.66, 4.91, 9.57], [-1.22, 1.34, 9.83], [-3.67, 3.37, 9.93], [-3.67, 5.88, 10.65], [-4.88, 1.43, 10.82], [-2.45, 1.43, 10.82], [-3.67, 2.37, 11.14], [-1.22, 4.16, 11.49], [-3.67, 2.89, 12.49], [-1.22, 4.65, 12.86], [-0.01, 5.58, 13.2], [-2.44, 5.58, 13.2], [-1.22, 1.13, 13.29], [-1.22, 3.62, 14.03], [-3.67, 5.63, 14.18], [-1.22, 2.08, 14.37], [-3.67, 0.07, 14.52], [-3.67, 4.67, 15.26], [-4.88, 2.03, 15.35], [-2.45, 2.03, 15.35], [-3.67, 1.11, 15.69], [-1.22, 6.48, 16.02], [-3.67, 0.62, 17.06], [-1.22, 5.99, 17.39], [-0.01, 5.06, 17.73], [-2.44, 5.06, 17.73], [-1.22, 2.42, 17.81], [-1.22, 7.03, 18.56], [-3.67, 5.02, 18.71], [-1.22, 1.47, 18.89], [-3.67, 3.48, 19.04], [-3.67, 5.97, 19.79], [-4.88, 1.51, 19.87], [-2.45, 1.51, 19.87], [-3.67, 2.45, 20.22], [-1.22, 4.17, 20.57], [-3.67, 2.94, 21.59], [-1.22, 4.7, 21.92], [-0.01, 5.65, 22.21], [-2.43, 5.66, 22.23], [-1.23, 1.21, 22.41], [-1.23, 3.71, 23.14], [-3.66, 5.74, 23.22], [-1.22, 2.17, 23.49], [-3.66, 0.21, 23.47], [-3.65, 4.85, 24.36], [-4.87, 2.12, 24.49], [-2.43, 2.1, 24.51], [-3.66, 1.14, 24.75], [-3.67, 0.45, 26.02], [-6.12, 6.56, 6.99], [-6.11, 5.93, 8.29], [-4.88, 4.97, 8.57], [-7.32, 4.96, 8.58], [-6.11, 2.23, 8.69], [-6.11, 6.87, 9.57], [-8.55, 4.91, 9.57], [-6.11, 1.34, 9.83], [-8.56, 3.37, 9.93], [-8.56, 5.88, 10.65], [-9.77, 1.43, 10.82], [-7.34, 1.43, 10.82], [-8.55, 2.37, 11.14], [-6.11, 4.16, 11.49], [-8.55, 2.89, 12.49], [-6.11, 4.65, 12.86], [-4.89, 5.58, 13.2], [-7.32, 5.58, 13.2], [-6.11, 1.13, 13.29], [-6.11, 3.62, 14.03], [-8.55, 5.63, 14.18], [-6.11, 2.08, 14.37], [-8.55, 0.07, 14.52], [-8.55, 4.67, 15.26], [-9.77, 2.03, 15.35], [-7.34, 2.03, 15.35], [-8.55, 1.11, 15.69], [-6.11, 6.48, 16.02], [-8.55, 0.62, 17.06], [-6.11, 5.99, 17.39], [-4.89, 5.06, 17.73], [-7.32, 5.06, 17.73], [-6.11, 2.42, 17.81], [-6.11, 7.03, 18.56], [-8.55, 5.02, 18.71], [-6.11, 1.47, 18.89], [-8.55, 3.48, 19.04], [-8.55, 5.97, 19.79], [-9.77, 1.51, 19.87], [-7.34, 1.51, 19.87], [-8.55, 2.45, 20.22], [-6.08, 4.16, 20.57], [-8.56, 2.94, 21.59], [-6.1, 4.7, 21.92], [-4.89, 5.65, 22.23], [-7.31, 5.64, 22.21], [-6.09, 1.21, 22.41], [-6.1, 3.71, 23.14], [-8.55, 5.74, 23.19], [-6.09, 2.17, 23.49], [-8.55, 0.22, 23.4], [-8.55, 4.87, 24.34], [-9.75, 2.12, 24.47], [-7.32, 2.1, 24.49], [-8.55, 1.13, 24.7], [-8.58, 0.38, 25.94], [-4.37, 6.44, 38.14], [-6.0, 4.08, 38.14], [-6.81, 6.44, 38.14], [-8.44, 4.08, 38.14], [-7.63, 5.26, 36.18], [-6.0, 0.53, 36.18], [-6.81, 2.9, 36.18], [-5.18, 5.26, 36.18], [-4.37, 6.44, 34.21], [-6.0, 4.08, 34.21], [-6.81, 6.44, 34.21], [-8.44, 4.08, 34.21], [-7.63, 5.27, 32.23], [-6.0, 0.53, 32.22], [-6.82, 2.89, 32.23], [-5.18, 5.27, 32.23], [-4.37, 6.46, 30.23], [-5.99, 4.09, 30.26], [-6.82, 6.44, 30.23], [-8.44, 4.08, 30.26], [-7.62, 5.24, 28.25], [-6.03, 0.56, 28.29], [-6.82, 2.89, 28.38], [-5.19, 5.27, 28.25], [-7.63, 1.71, 38.14], [-9.26, 6.44, 38.14], [-0.3, 1.71, 38.14], [-1.93, 6.44, 38.14], [-1.11, 0.53, 36.18], [-9.26, 2.9, 36.18], [-0.3, 5.26, 36.18], [-8.44, 0.53, 36.18], [-7.63, 1.71, 34.21], [-9.26, 6.44, 34.21], [-0.3, 1.71, 34.21], [-1.93, 6.44, 34.21], [-1.11, 0.53, 32.23], [-9.26, 2.89, 32.23], [-0.29, 5.26, 32.23], [-8.44, 0.53, 32.24], [-7.64, 1.7, 30.24], [-9.25, 6.46, 30.24], [-0.29, 1.72, 30.24], [-1.93, 6.43, 30.26], [-1.11, 0.52, 28.31], [-9.24, 2.91, 28.27], [-0.3, 5.27, 28.37], [-8.46, 0.53, 28.17], [-1.11, 4.08, 38.14], [-2.74, 1.71, 38.14], [-3.56, 4.08, 38.14], [-5.18, 1.71, 38.14], [-4.37, 2.9, 36.18], [-2.74, 5.26, 36.18], [-3.56, 0.53, 36.18], [-1.93, 2.9, 36.18], [-1.11, 4.08, 34.21], [-2.74, 1.71, 34.21], [-3.56, 4.08, 34.21], [-5.18, 1.71, 34.21], [-4.37, 2.9, 32.23], [-2.74, 5.25, 32.23], [-3.56, 0.53, 32.23], [-1.93, 2.89, 32.23], [-1.12, 4.08, 30.25], [-2.74, 1.7, 30.23], [-3.55, 4.08, 30.23], [-5.18, 1.72, 30.26], [-4.4, 2.93, 28.27], [-2.71, 5.23, 28.26], [-3.55, 0.54, 28.3], [-1.91, 2.88, 28.24]], "largest_force_eV_per_A": 0.117}, "run_times": ["structure search with the learned potential PET-MAD and D3 (184 atoms): 499 s on 16 vCPUs (AMD EPYC).", "r²SCAN+rVV10 potentials and edges of a bulk crystal in our DFT code (28 atoms): 7 s on 16 vCPUs (AMD EPYC).", "HSE06 band edges of a bulk crystal in our DFT code (28 atoms): 6 s on 60 vCPUs (AMD EPYC).", "r²SCAN+rVV10 relaxation of a slab in our DFT code, 5 runs (72 to 184 atoms): 251 to 3,851 s each on 16 vCPUs (Intel Xeon).", "r²SCAN+rVV10 single point of a slab in our DFT code (184 atoms): 1,566 s on 60 vCPUs (Intel Xeon).", "r²SCAN+rVV10 single point of a slab in our DFT code, 2 runs (72 to 112 atoms): 383 to 1,428 s each on 16 vCPUs (Intel Xeon)."]}